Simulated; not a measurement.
{"property": "how strain changes a point defect's energies", "host": "polar Hf0.5Zr0.5O2 with its cations ordered", "formula": "HfZrO4", "defect": "W on a site of Hf paired with an interstitial H", "symbol": "W_Hf–H_i", "method": "Plane-wave PAW DFT, in a supercell of 144 sites with one k-point away from Γ, Gaussian smearing of 0.01 eV and no symmetry, at 0 K and without vibrations, dispersion or spin–orbit coupling. Each charge starts from its own lowest site, structure and spin, which a search of many sites, rebonded shapes and random moves had found in r²SCAN and HSE06, without strain and with an older build. HSE06 relaxed the atoms to 0.005 eV/Å without strain, and to 0.01 at each strain of the series. DD-r²SCAN and r²SCAN each moved the atoms again, without strain. Each method has its own lattice and elastic constants, and its cutoff's middle is 510 eV in HSE06, 570 eV in DD-r²SCAN and 570 eV in r²SCAN. DD-r²SCAN is a dielectric-dependent global hybrid on r²SCAN, whose 20.5% of exact exchange is the inverse of r²SCAN's optical permittivity. Each relaxed cell was searched for lower electronic states, with an open shell's net spin held. A strained one starts from the unstrained structure and magnetic order, so another form may come lower under strain. Dipoles come from the stress less the perfect supercell's, averaged over the defect's own symmetry. Charged formation energies have Kumagai and Oba's correction, with r²SCAN's static permittivity and its slope in the strain. Their dipoles take the band edge's own slope, in place of the program's estimated offset.", "known_error": "Against measurements, and as a share of their mean size, HSE06 missed the volumes of 12 dopants in Si, Ge, GaAs and diamond by 20% on average, the pressure shifts of 16 levels in Si, Ge, GaAs and InP by 19%, and the traceless dipoles of 6 defects in Si and diamond by 26%, with every clear sign right. Most of those levels' shifts are largely the band's own. No other host was checked, and so no oxide or nitride.", "definitions": "Strain and stress are positive in tension. The conventional cell's a lies along x and its b in the plane of x and y, and tensors are listed as xx, yy, zz, yz, xz and xy. The elastic dipole is minus the formation energy's slope in the strain, with the atoms' chemical potentials fixed. The relaxation volume is that energy's slope in the pressure, where 1 Å³ is 6.24 meV/GPa. It's the crystal's change of volume at a fixed number of sites. An atom's listed neighbours are only its nearest, and may leave out bonds that are over about a tenth longer. A charged defect's values depend on where its electrons go, and have the Fermi level tied to the valence band's top unless they name the conduction band. Where a strain splits either edge, dipoles and slopes take its mean, while the series takes the highest valence state and the lowest conduction one. Under biaxial strain the crystal is a film on the named plane with a free face, and under uniaxial stress a bar along the named direction with free sides, both by linear elasticity. The values hold only for the printed form and its copies under the host's symmetry. Any form on an unlike site or along an unlike bond wasn't strained, though it can lie close in energy and have slopes of the other sign.", "notes": ["By the search it can also take the charge -5, -3, -2, +2 and +3, at which it wasn't strained.", "All the methods share a supercell and k-point that needn't have the host's symmetry. Where an unpaired electron has nearly equal orbitals to choose from, that can pick one or turn the dipole."], "host_crystal": {"space_group": "Pc", "a_b_c_Å": {"HSE06": [5.256, 5.046, 5.072], "DD-r²SCAN": [5.242, 5.034, 5.059], "r²SCAN": [5.265, 5.051, 5.078]}, "β_in_HSE06_degrees": 90.2, "volume_per_atom_Å3": {"HSE06": 11.21, "DD-r²SCAN": 11.13, "r²SCAN": 11.25}, "bulk_modulus_GPa": {"HSE06": 215, "DD-r²SCAN": 227, "r²SCAN": 214}, "elastic_constants_in_HSE06_GPa": {"C11": 370, "C12": 141, "C13": 105, "C22": 415, "C23": 132, "C25": 3, "C33": 406, "C35": 3, "C44": 95, "C46": -2, "C55": 88, "C66": 130}, "band_gap_eV": {"HSE06": 5.63, "DD-r²SCAN": 6.36, "r²SCAN": 4.47}, "gap_under_pressure_meV_per_GPa": {"HSE06": 10.9, "DD-r²SCAN": 13.5, "r²SCAN": 13.0}, "dipole_to_add_per_unit_charge_for_the_conduction_band_in_HSE06_eV": [-0.3, 3.6, 4.3, 0.0, 0.6, 0.0]}, "states": [{"charge": 1, "net_spin_μB": 2, "structure_in_HSE06": {"point_group_within_0.04_Å": "1", "in_words": "One W has 7 O at 2.03 to 2.20 Å and 1 H at 2.40 Å, and lies 0.18 Å from a site of Hf, which in the perfect crystal has 7 neighbours at a mean 2.15 Å. One H lies between the sites, with 1 O at 0.97 Å. The largest moments, in μB, are 1.53 on W.", "nearest_atoms_Å": ["W 0.07 1.18 0.19", "H -0.07 -1.18 -0.21", "O -0.81 -0.62 -0.51", "O 0.49 0.08 1.84", "O -1.38 2.03 1.39", "O 1.07 2.43 -1.12", "O 1.23 2.44 1.38", "O 1.70 0.07 -0.56", "O -1.51 1.98 -1.12"]}, "Bader_charges_and_volumes_in_HSE06": "W +2.50 e and 10.9 Å³; H +0.58 e and 1.6 Å³; the perfect host's Hf +2.78 e and 9.7 Å³; the perfect host's O -1.38 e and 11.9 Å³; the perfect host's Zr +2.74 e and 9.8 Å³", "elastic_dipole_eV": {"HSE06": [0.0, -2.9, -1.0, 2.1, -0.8, 2.9], "DD-r²SCAN": [0.2, -2.8, -1.0, 2.2, -0.8, 2.9], "r²SCAN": [0.3, -2.4, -0.7, 2.1, -0.8, 2.8]}, "relaxation_volume_Å3": {"HSE06": -0.8, "DD-r²SCAN": -0.8, "r²SCAN": -0.6}, "relaxation_volume_with_the_Fermi_level_at_the_conduction_band_Å3": {"HSE06": 0.9, "DD-r²SCAN": 1.4, "r²SCAN": 1.5}, "slopes_of_the_formation_energy": {"meV_per_%_of_biaxial_strain": {"(0 0 1)": {"HSE06": 23, "DD-r²SCAN": 20, "r²SCAN": 17}}, "meV_per_%_of_strain_under_uniaxial_stress": {"[1 0 0]": {"HSE06": -10, "DD-r²SCAN": -12, "r²SCAN": -11}}}}, {"charge": 0, "net_spin_μB": 1, "structure_in_HSE06": {"point_group_within_0.04_Å": "1", "in_words": "One W has 1 H at 1.66 Å and 7 O at 2.05 to 2.21 Å, and lies on a site of Hf, which in the perfect crystal has 7 neighbours at a mean 2.15 Å. One H lies between the sites, with 1 W at 1.66 Å and 1 Zr at 2.37 Å. The largest moments, in μB, are 0.80 on W.", "nearest_atoms_Å": ["W 0.00 -0.13 0.82", "H 0.00 0.13 -0.82", "O -0.94 1.61 0.27", "O 0.45 0.92 2.55", "O 1.72 0.87 0.23", "O 1.06 -1.58 -0.29", "O -1.63 -1.10 -0.32", "O -1.40 -1.02 2.13", "O 1.16 -1.42 2.13", "Zr 2.23 -0.08 -1.60"]}, "Bader_charges_and_volumes_in_HSE06": "W +2.63 e and 10.0 Å³; H -0.27 e and 4.2 Å³", "elastic_dipole_eV": {"HSE06": [-2.6, -0.8, -4.8, 0.4, -0.3, -0.5], "DD-r²SCAN": [-2.3, -0.4, -4.5, 0.5, -0.3, -0.4], "r²SCAN": [-1.9, -0.1, -3.9, 0.4, -0.3, -0.4]}, "relaxation_volume_Å3": {"HSE06": -2.1, "DD-r²SCAN": -1.8, "r²SCAN": -1.6}, "slopes_of_the_formation_energy": {"meV_per_%_of_biaxial_strain": {"(0 0 1)": {"HSE06": 5, "DD-r²SCAN": 0, "r²SCAN": -3}}, "meV_per_%_of_strain_under_uniaxial_stress": {"[1 0 0]": {"HSE06": 16, "DD-r²SCAN": 14, "r²SCAN": 12}}}}, {"charge": -1, "net_spin_μB": 2, "structure_in_HSE06": {"point_group_within_0.04_Å": "1", "in_words": "One W has 1 H at 1.71 Å and 6 O at 2.05 to 2.19 Å, and lies 0.44 Å from a site of Hf, which in the perfect crystal has 7 neighbours at a mean 2.15 Å. One H lies between the sites, with 1 W at 1.71 Å, 1 O at 2.02 Å and 1 Zr at 2.02 Å. The host's other largest moves are O by 0.50 Å. The largest moments, in μB, are 1.52 on W.", "nearest_atoms_Å": ["W -0.83 -0.08 -0.19", "H 0.83 0.08 0.17", "Zr 1.08 -0.18 2.16", "O 0.36 1.12 -1.49", "O -0.77 0.77 1.68", "O -2.06 1.42 -0.99", "O -0.02 -1.69 0.92", "O -0.16 -1.47 -1.67", "O -2.50 -1.11 0.78"]}, "Bader_charges_and_volumes_in_HSE06": "W +2.31 e and 11.6 Å³; H -0.39 e and 4.6 Å³", "elastic_dipole_eV": {"HSE06": [-0.8, 4.9, 8.9, 4.7, -0.5, 2.1], "DD-r²SCAN": [-0.8, 5.4, 9.4, 4.8, -0.8, 1.9], "r²SCAN": [-0.8, 5.0, 9.3, 4.6, -0.5, 1.9]}, "relaxation_volume_Å3": {"HSE06": 3.1, "DD-r²SCAN": 3.2, "r²SCAN": 3.3}, "relaxation_volume_with_the_Fermi_level_at_the_conduction_band_Å3": {"HSE06": 1.3, "DD-r²SCAN": 1.1, "r²SCAN": 1.2}, "slopes_of_the_formation_energy": {"meV_per_%_of_biaxial_strain": {"(0 0 1)": {"HSE06": 10, "DD-r²SCAN": 11, "r²SCAN": 13}}, "meV_per_%_of_strain_under_uniaxial_stress": {"[1 0 0]": {"HSE06": 36, "DD-r²SCAN": 41, "r²SCAN": 39}}}}], "levels": [{"transition": "(+1/0)", "above_the_valence_band_eV": {"HSE06": 3.81, "DD-r²SCAN": 4.25, "r²SCAN": 2.87}, "growth_of_its_distance_from_the_valence_band_meV_per_GPa": {"HSE06": -8, "DD-r²SCAN": -6, "r²SCAN": -6}, "growth_of_its_distance_from_the_conduction_band_meV_per_GPa": {"HSE06": 19, "DD-r²SCAN": 20, "r²SCAN": 19}}, {"transition": "(0/-1)", "above_the_valence_band_eV": {"HSE06": 4.16, "DD-r²SCAN": 4.49, "r²SCAN": 3.43}, "growth_of_its_distance_from_the_valence_band_meV_per_GPa": {"HSE06": 32, "DD-r²SCAN": 31, "r²SCAN": 30}, "growth_of_its_distance_from_the_conduction_band_meV_per_GPa": {"HSE06": -22, "DD-r²SCAN": -18, "r²SCAN": -17}}], "agreement_of_the_methods": "Each of the defect's volumes and slopes has 3 methods. Of the 14 that aren't close to zero, they agree on every sign, and their range is a median 21% of the largest size. They agree on the order of the charges' volumes.", "series_in_HSE06": {"hydrostatic_pressure": {"volume_change_%": [-1.5, 0.0, 1.5], "pressure_GPa": [3.38, 0.0, -3.06], "band_gap_eV": [5.668, 5.627, 5.598], "charge_+1": {"change_in_formation_energy_meV": [-18, 0, 14], "the_same_at_the_conduction_band_meV": [23, 0, -15], "mean_distance_from_W_to_its_7_nearest_O_Å": [2.088, 2.098, 2.107], "mean_distance_from_H_to_its_1_nearest_O_Å": [0.969, 0.969, 0.969]}, "charge_0": {"change_in_formation_energy_meV": [-41, 0, 44], "mean_distance_from_W_to_its_1_nearest_H_Å": [1.656, 1.656, 1.656], "mean_distance_from_H_to_its_1_nearest_W_Å": [1.656, 1.656, 1.656]}, "charge_-1": {"change_in_formation_energy_meV": [60, 0, -60], "mean_distance_from_W_to_its_1_nearest_H_Å": [1.706, 1.707, 1.709], "mean_distance_from_H_to_its_1_nearest_W_Å": [1.706, 1.707, 1.709]}, "(+1/0)_above_the_valence_band_eV": [3.785, 3.807, 3.838], "(0/-1)_above_the_valence_band_eV": [4.259, 4.157, 4.053]}, "biaxial_strain_on_(0 0 1)": {"strain_%": [-2.0, -1.0, 0.0, 1.0, 2.0], "stress_GPa": [-10.21, -4.89, 0.0, 4.36, 8.01], "volume_change_per_unit_strain": 1.42, "band_gap_eV": [5.648, 5.638, 5.627, 5.625, 5.643], "rise_of_the_valence_top_beyond_its_mean_slope_meV": [0, -1, 0, -4, -19], "charge_+1": {"change_in_formation_energy_meV": [-43, -22, 0, 21, 37], "the_same_at_the_conduction_band_meV": [-21, -11, 0, 19, 54], "mean_distance_from_W_to_its_7_nearest_O_Å": [2.079, 2.088, 2.098, 2.107, 2.117], "mean_distance_from_H_to_its_1_nearest_O_Å": [0.969, 0.969, 0.969, 0.968, 0.968]}, "charge_0": {"change_in_formation_energy_meV": [-15, -6, 0, 6, 14], "mean_distance_from_W_to_its_1_nearest_H_Å": [1.669, 1.661, 1.656, 1.653, 1.651], "mean_distance_from_H_to_its_1_nearest_W_Å": [1.669, 1.661, 1.656, 1.653, 1.651]}, "charge_-1": {"change_in_formation_energy_meV": [-82, -26, 0, 1, -14], "mean_distance_from_W_to_its_1_nearest_H_Å": [1.706, 1.706, 1.707, 1.709, 1.712], "mean_distance_from_H_to_its_1_nearest_W_Å": [1.706, 1.706, 1.707, 1.709, 1.712]}, "(+1/0)_above_the_valence_band_eV": [3.835, 3.824, 3.807, 3.792, 3.784], "(0/-1)_above_the_valence_band_eV": [4.09, 4.138, 4.157, 4.153, 4.129]}, "uniaxial_stress_along_[1 0 0]": {"strain_%": [-1.0, 0.0, 1.0], "stress_GPa": [-3.24, 0.0, 2.98], "volume_change_per_unit_strain": 0.55, "band_gap_eV": [5.607, 5.627, 5.648], "charge_+1": {"change_in_formation_energy_meV": [11, 0, -10], "the_same_at_the_conduction_band_meV": [-9, 0, 12], "mean_distance_from_W_to_its_7_nearest_O_Å": [2.094, 2.098, 2.102], "mean_distance_from_H_to_its_1_nearest_O_Å": [0.968, 0.969, 0.969]}, "charge_0": {"change_in_formation_energy_meV": [-18, 0, 15], "mean_distance_from_W_to_its_1_nearest_H_Å": [1.659, 1.656, 1.654], "mean_distance_from_H_to_its_1_nearest_W_Å": [1.659, 1.656, 1.654]}, "charge_-1": {"change_in_formation_energy_meV": [-41, 0, 32], "mean_distance_from_W_to_its_1_nearest_H_Å": [1.704, 1.707, 1.711], "mean_distance_from_H_to_its_1_nearest_W_Å": [1.704, 1.707, 1.711]}, "(+1/0)_above_the_valence_band_eV": [3.779, 3.807, 3.832], "(0/-1)_above_the_valence_band_eV": [4.134, 4.157, 4.175]}}, "run_times": ["HSE06 relaxation and search for lower states of the perfect supercell, in the DFT code (144 atoms): 38 s on one H100.", "HSE06 relaxation and search for lower states, in the DFT code, 3 runs (145 atoms): 37 to 53 s each on one H100.", "HSE06 relaxations and searches for lower states under strain of the perfect supercell, in the DFT code, 2 runs (144 atoms): 71 to 140 s each on one H200.", "HSE06 relaxations and searches for lower states under strain of the perfect supercell, in the DFT code (144 atoms): 72 s on one H100.", "HSE06 relaxations and searches for lower states under strain, in the DFT code, 3 runs (145 atoms): 232 to 237 s each on one H100.", "DD-r²SCAN relaxation and search for lower states of the perfect supercell, in the DFT code (144 atoms): 51 s on one H100.", "DD-r²SCAN relaxation and search for lower states, in the DFT code, 3 runs (145 atoms): 45 to 53 s each on one H100.", "r²SCAN relaxation and search for lower states of the perfect supercell, in the DFT code (144 atoms): 185 s on 8 vCPUs (AMD EPYC).", "r²SCAN relaxation and search for lower states, in the DFT code, 3 runs (145 atoms): 345 to 955 s each on 8 vCPUs (AMD EPYC, Intel Xeon)."]}